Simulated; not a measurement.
{"formula": "Zr3V2Ga3", "space_group": "P6_3/mcm", "property": "magnetic ground state among collinear orders", "method": {"name": "r²SCAN", "program": "dft", "known_error": "On metals of V to Ni other than oxides and halides in our tests, it told rightly whether a magnet has a net moment or is an antiferromagnet in 82 of 96, made strong magnets' net moments 14% too large on average, and gave moments to 13 of 22 that have no magnetic order. Its competing phases and elements may have used any of our builds. Put on one zero, their energies agreed within 0.13 meV per atom in nine of ten, but about one magnetic run in fifty ended in another state."}, "notes": ["The moments are spins alone, and a site's is that within a sphere whose radius is about 0.4 of its atom's shortest bond.", "Plain r²SCAN's moments in the antiferromagnetic metals that we tested were about right where the measured ones are large, but 1 to 2 μB too high where those are about 2 μB or less. Plain r²SCAN also gives moments, small or large, to many metals that have no magnetic order."], "caution": "Some of these results are doubtful; see the notes after them.", "structure": {"cell": {"a": 7.868, "c": 5.329}, "sites": [["Zr", "6g", 0.2475, 0, 0.25], ["V", "4d", "1/3", "2/3", 0], ["Ga", "6g", 0.599, 0, 0.25]], "relaxed_in": "r²SCAN", "starting_structure": "a guess, made by putting other elements into a known structure and scaling its cell"}, "values": {"magnetic_order": "antiferromagnetic", "kind_of_order_is_decided_in_this_method": true, "net_moment_μB_per_formula_unit": 0.0, "site_moments_μB": {"V": [1.68, -1.68]}, "list_of_orders": [{"order": "the ground state's order (spins opposed in all of the V–V pairs at 2.66 Å and 2/3 at 4.53 Å)", "energy_meV_per_magnetic_atom": -95}, {"order": "spins opposed in all of the V–V pairs at 2.66 Å and all at 4.53 Å", "energy_meV_per_magnetic_atom": -72}, {"order": "spins opposed in all of the V–V pairs at 2.66 Å and 1/3 at 4.53 Å", "energy_meV_per_magnetic_atom": -71}, {"order": "spins opposed in all of the V–V pairs at 2.66 Å and none at 4.53 Å", "energy_meV_per_magnetic_atom": -61}, {"order": "parallel spins (1.3 μB on V)", "energy_meV_per_magnetic_atom": 0}]}, "ground_state": {"method": "r²SCAN", "program": "dft", "energy_above_hull_meV_per_atom": 27}, "notes_on_the_results": {"notes": ["By their coarse meshes of k-points, the list's energies can be several meV off.", "Spins are opposed in all of the V–V pairs at 2.66 Å.", "This is the lowest state found from 14 collinear starts. The list's distances and energies, per V, are from rougher runs with fewer k-points, on the structure relaxed from parallel spins. With the two compared states relaxed and with the full k-points, this state lies 100 meV per V below parallel spins. The list leaves out further states, from −46 up.", "In its magnetic order, a distortion shifts atoms by up to 0.03 Å, which is averaged out in the structure that is given."]}}